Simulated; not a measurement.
{"series": "Paramagnetic pairs with C on a site of Al in α-Al₂O₃, at the charge +1", "what_changes": "its partner (a small v is a vacancy)", "about": "These values are gathered from the members' own records, and the series may have further members that aren't given here. A pair of members is compared in the methods that have both. The methods disagree on it if two put it in opposite orders, each by more than any stated margin, and it's otherwise too close to tell if one is within that margin. Signs are counted likewise. A percentage is null where the mean size is within the margin. Agreement between methods doesn't show that they're right.", "quantities": [{"quantity": "the principal hyperfine coupling of ²⁷Al, for the shell and along the axis where it's largest in HSE06, in MHz", "methods_and_checks": ["These are calculated by DFT in VASP, in HSE06, a dielectric-dependent PBE0, r²SCAN and PBEsol, all at HSE06's static structure, with no spin–orbit coupling. Even in the hybrids, a small isotropic part can be off by tens of per cent or more for that reason, as each record's tests on radicals show. Each cell has one k-point. For the same spin density a coupling goes as 1/S. Against measured couplings, HSE06's median error in size was 7% for nuclei other than transition-metal guests' own, which passed our check, and 39% for those, which missed it: d³ and d⁵ ions were too small, and the d⁷ and d⁸ ions of Co, Ni and Cu too large."], "members": [{"member": "Ca_Al, S = 1/2", "note": "perhaps not the lowest state", "HSE06": -27.5, "DD-PBE0": -29.1, "r²SCAN": -23.6, "PBEsol": -20.7}, {"member": "Cl_O, S = 1/2", "HSE06": 43.1, "DD-PBE0": 41.5, "r²SCAN": 44.3, "PBEsol": 50.5}, {"member": "F_O, S = 1/2", "HSE06": 21.2, "DD-PBE0": 19.6, "r²SCAN": 22.6, "PBEsol": 29.1}, {"member": "Ge_Al, S = 1/2", "HSE06": 18.1, "DD-PBE0": 16.8, "r²SCAN": 19.3, "PBEsol": 24.8}, {"member": "H_i, S = 1/2", "note": "never the lowest charge", "HSE06": 16.5, "DD-PBE0": 15.3, "r²SCAN": 17.6, "PBEsol": 22.3}, {"member": "Hf_Al, S = 1/2", "note": "never the lowest charge", "HSE06": 14.9, "DD-PBE0": 13.9, "r²SCAN": 15.9, "PBEsol": 20.1}, {"member": "Mg_Al, S = 1/2", "HSE06": -29.4, "DD-PBE0": -29.9, "r²SCAN": -27.6, "PBEsol": -23.5}, {"member": "N_O, S = 1/2", "note": "never the lowest charge", "HSE06": -14.1, "DD-PBE0": -15.1, "r²SCAN": -13.5, "PBEsol": -9.12}, {"member": "Si_Al, S = 1/2", "HSE06": 18.7, "DD-PBE0": 17.4, "r²SCAN": 19.8, "PBEsol": 25.1}, {"member": "Zn_Al, S = 1/2", "HSE06": -27.5, "DD-PBE0": -28.3, "r²SCAN": -24.1, "PBEsol": -19.3}, {"member": "Zr_Al, S = 1/2", "note": "a small coupling of Zr is rough; never the lowest charge", "HSE06": 14.5, "DD-PBE0": 13.5, "r²SCAN": 15.4, "PBEsol": 19.3}, {"member": "v_Al, S = 3/2", "note": "another state is close", "HSE06": -9.46, "DD-PBE0": -9.67, "r²SCAN": -8.43, "PBEsol": -6.98}], "agreement": {"margin": 1.0, "all methods": {"on_each_member's_sign": {"agree": 12, "disagree": 0}, "on_each_pair's_order": {"agree": 62, "disagree": 0, "too_close_to_tell": 4}}, "DD-PBE0 against HSE06": {"on_each_member's_sign": {"agree": 12, "disagree": 0}, "on_each_pair's_order": {"agree": 62, "disagree": 0, "too_close_to_tell": 4}, "mean_difference": -1.09, "mean_absolute_difference_as_percent_of_the_mean_size": 5.1, "mean_absolute_difference_in_changes_between_members_as_percent_of_their_mean_size": 1.9}, "r²SCAN against HSE06": {"on_each_member's_sign": {"agree": 12, "disagree": 0}, "on_each_pair's_order": {"agree": 63, "disagree": 0, "too_close_to_tell": 3}, "mean_difference": 1.55, "mean_absolute_difference_as_percent_of_the_mean_size": 7.3, "mean_absolute_difference_in_changes_between_members_as_percent_of_their_mean_size": 3.7}, "PBEsol against HSE06": {"on_each_member's_sign": {"agree": 12, "disagree": 0}, "on_each_pair's_order": {"agree": 63, "disagree": 0, "too_close_to_tell": 3}, "mean_difference": 6.05, "mean_absolute_difference_as_percent_of_the_mean_size": 28.5, "mean_absolute_difference_in_changes_between_members_as_percent_of_their_mean_size": 6.6}}}, {"quantity": "the principal hyperfine coupling of ¹⁷O, for the shell and along the axis where it's largest in HSE06, in MHz", "methods_and_checks": ["These are calculated by DFT in VASP, in HSE06, a dielectric-dependent PBE0, r²SCAN and PBEsol, all at HSE06's static structure, with no spin–orbit coupling. Even in the hybrids, a small isotropic part can be off by tens of per cent or more for that reason, as each record's tests on radicals show. Each cell has one k-point. For the same spin density a coupling goes as 1/S. Against measured couplings, HSE06's median error in size was 7% for nuclei other than transition-metal guests' own, which passed our check, and 39% for those, which missed it: d³ and d⁵ ions were too small, and the d⁷ and d⁸ ions of Co, Ni and Cu too large."], "members": [{"member": "Ca_Al, S = 1/2", "note": "perhaps not the lowest state", "HSE06": -290.0, "DD-PBE0": -306.0, "r²SCAN": -303.0, "PBEsol": -216.0}, {"member": "Cl_O, S = 1/2", "HSE06": -54.4, "DD-PBE0": -54.9, "r²SCAN": -61.1, "PBEsol": -49.8}, {"member": "F_O, S = 1/2", "HSE06": -43.4, "DD-PBE0": -44.0, "r²SCAN": -50.5, "PBEsol": -38.9}, {"member": "Ge_Al, S = 1/2", "HSE06": -42.4, "DD-PBE0": -43.1, "r²SCAN": -49.5, "PBEsol": -37.9}, {"member": "H_i, S = 1/2", "note": "never the lowest charge", "HSE06": -44.1, "DD-PBE0": -44.8, "r²SCAN": -51.4, "PBEsol": -39.6}, {"member": "Hf_Al, S = 1/2", "note": "never the lowest charge", "HSE06": -61.3, "DD-PBE0": -61.7, "r²SCAN": -68.1, "PBEsol": -56.7}, {"member": "Mg_Al, S = 1/2", "HSE06": -297.0, "DD-PBE0": -313.0, "r²SCAN": -321.0, "PBEsol": -213.0}, {"member": "N_O, S = 1/2", "note": "never the lowest charge", "HSE06": -115.0, "DD-PBE0": -107.0, "r²SCAN": -127.0, "PBEsol": -112.0}, {"member": "Si_Al, S = 1/2", "HSE06": -42.5, "DD-PBE0": -43.2, "r²SCAN": -49.7, "PBEsol": -38.0}, {"member": "Zn_Al, S = 1/2", "HSE06": -297.0, "DD-PBE0": -315.0, "r²SCAN": -300.0, "PBEsol": -192.0}, {"member": "Zr_Al, S = 1/2", "note": "a small coupling of Zr is rough; never the lowest charge", "HSE06": -61.4, "DD-PBE0": -62.0, "r²SCAN": -68.1, "PBEsol": -56.4}, {"member": "v_Al, S = 3/2", "note": "another state is close", "HSE06": -98.8, "DD-PBE0": -105.0, "r²SCAN": -104.0, "PBEsol": -66.5}], "agreement": {"margin": 1.0, "all methods": {"on_each_member's_sign": {"agree": 12, "disagree": 0}, "on_each_pair's_order": {"agree": 58, "disagree": 3, "too_close_to_tell": 5}}, "DD-PBE0 against HSE06": {"on_each_member's_sign": {"agree": 12, "disagree": 0}, "on_each_pair's_order": {"agree": 60, "disagree": 0, "too_close_to_tell": 6}, "mean_difference": -4.37, "mean_absolute_difference_as_percent_of_the_mean_size": 4.7, "mean_absolute_difference_in_changes_between_members_as_percent_of_their_mean_size": 7.7}, "r²SCAN against HSE06": {"on_each_member's_sign": {"agree": 12, "disagree": 0}, "on_each_pair's_order": {"agree": 59, "disagree": 1, "too_close_to_tell": 6}, "mean_difference": -8.84, "mean_absolute_difference_as_percent_of_the_mean_size": 7.3, "mean_absolute_difference_in_changes_between_members_as_percent_of_their_mean_size": 4.7}, "PBEsol against HSE06": {"on_each_member's_sign": {"agree": 12, "disagree": 0}, "on_each_pair's_order": {"agree": 58, "disagree": 2, "too_close_to_tell": 6}, "mean_difference": 27.5, "mean_absolute_difference_as_percent_of_the_mean_size": 22.8, "mean_absolute_difference_in_changes_between_members_as_percent_of_their_mean_size": 33.7}}}]}